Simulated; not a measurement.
{"title": "Diffusion of P through θ-TaN, as an interstitial", "series": ["Light impurities in θ-TaN, between the sites", "P in conducting nitrides, between the sites"], "method": "Plane-wave PAW DFT in VASP 6.6.1, in a neutral periodic cell of the ideal crystal, of fixed size, with no spin–orbit coupling. The supercells have no spin, though PBEsol tested the guest's main structures for a moment. The learned potentials PET-OMat-S 1.0 and PET-MAD-S 1.6 proposed structures and shaped the optimiser's steps, and give none of the values. r²SCAN relaxed them with quicker settings: a coarse 2×2×2 k-mesh, a smearing of 0.2 eV, a cutoff of 400 eV, and softer PAW datasets, some with fewer semicore shells. Those also gave the guest's force constants, by central differences with the host held still. Its final energies are single points at 500 eV, with the recommended or harder datasets, on a 5×5×5 mesh in the coarse mesh's density (Harris's energy), extrapolated from a smearing of 0.1 eV to none. For those each structure was given any symmetry that it had within 0.1 Å, and stretched to those datasets' lattice, which was relaxed at 800 eV. r²SCAN+rVV10, PBEsol and RPBE gave single points at those structures on the coarse mesh, stretched to each one's own lattice (for r²SCAN+rVV10 only to first order, by the pressure), and take r²SCAN's correction for the mesh and its force constants. Each relaxed its own gases and elements.", "search": "Between them the potentials found 32 forms and tried 257 paths. r²SCAN's runs on those that could matter numbered 77 for single points, 5 for relaxations and 9 for searches for saddles. Each new saddle that converged was followed down to its ends. Twenty random cases were searched again, harder and from another seed but with the same potentials. They gave no path that was over 0.02 eV (1%) lower. The guest may push out a host atom that stays near, but the crystal has no other defect. In a real film, grain boundaries are often much faster than the lattice.", "definitions": "A migration barrier is the highest saddle of the lowest path found on which the guest can travel without end in those directions, over its lowest form. Directions are on the conventional cell's three axes. The diffusivity is a lone interstitial's, from harmonic transition-state theory for each hop found, summed over the crystal's network of them. It counts only the guest's own vibrations, and leaves out the host's, tunnelling, recrossing, expansion, melting and changes of phase. The theory fails where a barrier is under a few kT, and an error of 0.1 eV is 0.75 decades at 400 °C. The activation energy and D₀ are those of the tangent to ln D against 1/kT. The permeability is the interstitials' steady flux times a film's thickness, with 1 bar of each named gas on one side and no guest on the other. It assumes a dilute solution, surfaces in equilibrium with the gases, and that no compound of the guest forms, so under a reactive gas it's only a coefficient, to be scaled down to the guest's real activity. A relaxation volume is the defect's swelling of the crystal at a fixed shape: the rise in the cell's pressure times its volume, over the bulk modulus for an even scaling of the perfect crystal. A free crystal's can differ much where the crystal is anisotropic or its atoms shift under pressure, and a small one even in sign. The strain energy is roughly what the even swelling would release, and hasn't been taken off.", "known_errors": "We found no sound measurement for this sort of guest and host, so these values are unchecked. In tests, a still finer mesh moved barriers by up to 0.04 eV (3%) in eight cases, harder datasets at 600 eV by up to 0.01 eV (1%) in six, and a self-consistent density by as much in five. The fine mesh's own correction can be 0.2 eV (about 10%), so the path that the coarse one chose may not be quite the lowest. The cell's size wasn't tested. Relaxation volumes come from the coarse mesh, and were up to 12% off for five interstitials, and probably about 20% for copper's vacancy, though one doubtful test gave 50%. A hop that seemed to lie well under the highest had only one single point, which can miss its top.", "doubts": ["Some of these results are doubtful; see the notes after them."], "host": {"name": "θ-TaN", "structure": "WC type", "space_group": "P-6m2 (187)", "r²SCAN lattice constants, Å": [2.94, 2.94, 2.888], "r²SCAN bulk modulus, under a uniform stretch with no relaxation, GPa": 361, "supercell": "128 sites, about 12 Å or more from their images", "formation energy, eV per atom": {"r²SCAN": -1.31, "r²SCAN+rVV10": -1.39, "PBEsol": -1.33, "RPBE": -0.95}, "r²SCAN mean Bader charges, e": {"Ta": 1.62, "N": -1.62}}, "traps": "In r²SCAN, the N vacancy binds this guest by 9.11 eV. In r²SCAN, the Ta vacancy binds this guest by 5.58 eV. With vacancies in equilibrium, r²SCAN has at most about 10^-29 of the guests as interstitials at 400 °C. So a measured diffusivity would be that much lower, unless the guest moves faster with vacancies, which wasn't calculated. Such traps lower the effective diffusivity, but not the steady permeation by interstitials.", "values": {"migration barrier within the (0 0 1) plane, eV": {"static": {"r²SCAN": 3.9, "r²SCAN+rVV10": 3.88, "PBEsol": 3.46, "RPBE": 3.63}, "with zero-point energies": {"r²SCAN": 3.87, "r²SCAN+rVV10": 3.86, "PBEsol": 3.43, "RPBE": 3.6}}, "migration barrier in all three dimensions, eV": {"static": {"r²SCAN": 5.71, "r²SCAN+rVV10": 5.77, "PBEsol": 5.55, "RPBE": 5.47}, "with zero-point energies": {"r²SCAN": 5.69, "r²SCAN+rVV10": 5.75, "PBEsol": 5.53, "RPBE": 5.46}}, "agreement": "r²SCAN, r²SCAN+rVV10, PBEsol and RPBE put the lowest static barrier from 3.46 to 3.90 eV, a spread of 11% of r²SCAN's value.", "diffusivity in the fastest direction": {"direction, in r²SCAN at 400 °C": "within the (0 0 1) plane", "log₁₀ D, with D in m²/s": {"100 °C": {"r²SCAN": -58.6, "r²SCAN+rVV10": -58.4, "PBEsol": -52.9, "RPBE": -55.0}, "400 °C": {"r²SCAN": -35.3, "r²SCAN+rVV10": -35.2, "PBEsol": -32.2, "RPBE": -33.3}, "800 °C": {"r²SCAN": -24.6, "r²SCAN+rVV10": -24.6, "PBEsol": -22.8, "RPBE": -23.4}}, "activation energy at 400 °C, eV": {"r²SCAN": 3.85, "r²SCAN+rVV10": 3.84, "PBEsol": 3.42, "RPBE": 3.58}, "log₁₀ D₀ at 400 °C, with D₀ in m²/s": {"r²SCAN": -6.5, "r²SCAN+rVV10": -6.5, "PBEsol": -6.6, "RPBE": -6.5}}, "diffusivity in the slowest direction": {"direction, in r²SCAN at 400 °C": "along [0 0 1]", "log₁₀ D, with D in m²/s": {"100 °C": {"r²SCAN": -83.2, "r²SCAN+rVV10": -84.0, "PBEsol": -81.1, "RPBE": -80.0}, "400 °C": {"r²SCAN": -48.8, "r²SCAN+rVV10": -49.3, "PBEsol": -47.6, "RPBE": -47.1}, "800 °C": {"r²SCAN": -32.9, "r²SCAN+rVV10": -33.2, "PBEsol": -32.2, "RPBE": -31.8}}, "activation energy at 400 °C, eV": {"r²SCAN": 5.71, "r²SCAN+rVV10": 5.77, "PBEsol": 5.55, "RPBE": 5.47}, "log₁₀ D₀ at 400 °C, with D₀ in m²/s": {"r²SCAN": -6.1, "r²SCAN+rVV10": -6.1, "PBEsol": -6.1, "RPBE": -6.1}}, "log₁₀ of the permeability in the fastest direction, in atoms m⁻¹ s⁻¹": {"under P₂": {"100 °C": {"r²SCAN": -120.1, "r²SCAN+rVV10": -118.9, "PBEsol": -110.8, "RPBE": -112.8}, "400 °C": {"r²SCAN": -58.6, "r²SCAN+rVV10": -57.9, "PBEsol": -53.5, "RPBE": -54.6}, "800 °C": {"r²SCAN": -30.2, "r²SCAN+rVV10": -29.7, "PBEsol": -27.1, "RPBE": -27.6}}, "under PH₃ and H₂": {"100 °C": {"r²SCAN": -126.4, "r²SCAN+rVV10": -125.3, "PBEsol": -118.5, "RPBE": -116.9}, "400 °C": {"r²SCAN": -59.7, "r²SCAN+rVV10": -59.0, "PBEsol": -55.4, "RPBE": -54.5}, "800 °C": {"r²SCAN": -28.7, "r²SCAN+rVV10": -28.3, "PBEsol": -26.1, "RPBE": -25.5}}}}, "the lowest form, in r²SCAN": {"form": "The guest is on a site of N, 0.01 Å from its centre. An atom of N (2.1 Å from the guest) lies off the sites, or shares one.", "guest's nearest atoms' distances, Å": {"N": [2.14], "Ta": [2.32, 2.33, 2.34, 2.34, 2.41, 2.41]}, "guest's Bader charge, e": -1.03, "guest's Bader volume, Å³": 13.3, "quanta of the guest's vibrations, meV": [57, 60, 68], "relaxation volume, Å³": 20.7, "strain energy of the fixed cell, eV": 0.35, "atoms around the guest (x y z from it, Å)": "N -1.41 -0.82 1.39; Ta 1.54 0.89 -1.49; Ta 1.52 0.88 1.53; Ta -0.01 -1.80 -1.49; Ta -1.56 0.89 -1.49; Ta 0.12 -1.88 1.49; Ta -1.57 1.05 1.49; N -0.01 0.00 -2.92; N 2.97 0.01 0.01; N 1.49 2.57 0.01; N 1.51 -2.61 -0.01; N -1.51 2.61 -0.01; N 0.11 0.06 3.04; N -3.07 0.07 -0.10; N -1.47 -2.69 -0.10"}, "the highest saddle for travel within the (0 0 1) plane, in r²SCAN": {"on a hop in which": "the guest moves 1.37 Å", "form": "The guest lies 1.55 Å from the nearest site, which is one of N.", "guest's nearest atoms' distances, Å": {"N": [1.83, 1.92, 2.24], "Ta": [2.23, 2.26, 2.35]}, "guest's Bader charge, e": -0.28, "guest's Bader volume, Å³": 10.6, "quanta of the guest's vibrations across the path, meV": [63, 70], "relaxation volume, Å³": 18.7, "strain energy of the fixed cell, eV": 0.28, "atoms around the guest (x y z from it, Å)": "N 1.80 0.32 0.18; N -1.75 0.77 -0.18; Ta -0.20 1.67 -1.46; N 0.23 -2.22 0.24; Ta 0.09 1.56 1.63; Ta -1.53 -1.09 -1.41; Ta -1.38 -1.20 1.53; Ta 1.60 -1.22 -1.37; Ta 1.63 -1.23 1.61; N 0.01 3.17 0.10; N 1.49 0.58 -2.80; N -1.50 0.62 -2.86; N -1.41 0.59 2.96; N 0.03 -1.96 -2.78; N 1.53 0.58 3.01; N -2.87 -1.96 0.08"}, "the highest saddle for travel in all three dimensions, in r²SCAN": {"on a hop in which": "the guest moves 1.64 Å", "form": "The guest lies 1.49 Å from the nearest site, which is one of N.", "guest's nearest atoms' distances, Å": {"N": [1.77, 1.77], "Ta": [2.11, 2.11, 2.24]}, "guest's Bader charge, e": 0.4, "guest's Bader volume, Å³": 10.3, "quanta of the guest's vibrations across the path, meV": [60, 94], "relaxation volume, Å³": 23.4, "strain energy of the fixed cell, eV": 0.45, "atoms around the guest (x y z from it, Å)": "N 0.36 0.03 -1.74; N 0.21 0.30 1.74; Ta 0.48 -2.05 -0.18; Ta -1.54 1.44 0.18; Ta 1.94 1.12 0.00; Ta -2.58 -1.49 0.00; N -2.65 0.20 -1.45; N -1.15 -2.40 1.45; N -2.68 0.22 1.51; N -1.15 -2.44 -1.51; Ta 0.31 -1.51 2.86; Ta -1.15 1.02 -2.86; N 1.81 -2.41 1.45; N -1.18 2.77 -1.45; Ta 0.35 -1.59 -2.99; Ta -1.20 1.09 2.99; N 1.90 -2.44 -1.59; N -1.16 2.87 1.59"}, "path": {"about": "These hops can be repeated without end, with any steps between forms that differ by under 0.35 Å, which are taken to have no barrier and aren't listed. Energies here are r²SCAN's with the quicker settings, which can be 0.1 eV or more off, over form A, which is the lowest. A form with no energy wasn't fully relaxed in DFT, and its shape may be a learned potential's.", "forms": {"A": {"energy, eV": 0.0, "form": "The guest is on a site of N, 0.01 Å from its centre. An atom of N (2.1 Å from the guest) lies off the sites, or shares one.", "guest's nearest atoms' distances, Å": {"N": [2.14], "Ta": [2.32, 2.33, 2.34, 2.34, 2.41, 2.41]}}, "B": {"energy, eV": 3.14, "form": "The guest lies 0.74 Å from the nearest site, which is one of N. Site with no atom of its own within 0.7 Å: N (0.7 Å from the guest). An atom of N (1.6 Å from the guest) lies off the sites, or shares one.", "guest's nearest atoms' distances, Å": {"N": [1.56]}}, "C": {"energy, eV": 3.49, "form": "The guest lies 1.11 Å from the nearest site, which is one of N.", "guest's nearest atoms' distances, Å": {"N": [1.63]}}}, "hops": [{"from": "A", "to": "B", "top, eV": null, "note": "No saddle was shown to join these forms. The path is a learned potential's or a straight one, which DFT checked only by single points."}, {"from": "B", "to": "C", "in which": "the guest moves 1.37 Å", "top, eV": 3.82}, {"from": "C", "to": "B", "in which": "the guest moves 1.37 Å", "top, eV": 3.82}, {"from": "B", "to": "A", "top, eV": null, "note": "No saddle was shown to join these forms. The path is a learned potential's or a straight one, which DFT checked only by single points."}]}, "notes_on_the_results": {"doubts": ["The fixed cell holds 0.35 eV of strain with the lowest interstitial, and in a larger one its energy would probably be lower by half of that or more.", "The fixed cell holds 0.28 eV of strain with the highest saddle, and in a larger one its energy would probably be lower by half of that or more.", "The fixed cell holds 0.45 eV of strain with the highest saddle of a further direction, and in a larger one its energy would probably be lower by half of that or more.", "So high a barrier has many rival paths, and may be too high."]}, "run_times": ["a perfect crystal, relaxed in r²SCAN in VASP, 3 runs (1 to 2 atoms): 60 to 240 s each on 32 vCPUs (AMD EPYC, Intel Xeon).", "a perfect crystal, relaxed in PBEsol in VASP, 2 runs (1 to 2 atoms): 65 to 66 s each on 32 vCPUs (AMD EPYC, Intel Xeon).", "a perfect crystal, relaxed in RPBE in VASP, 2 runs (1 to 2 atoms): 53 to 106 s each on 32 vCPUs (AMD EPYC).", "a perfect crystal, relaxed in r²SCAN+rVV10 in VASP, 2 runs (1 to 2 atoms): 73 to 127 s each on 32 vCPUs (AMD EPYC).", "a reference gas, relaxed in r²SCAN in VASP, with its vibrations, 4 runs (2 to 4 atoms): 186 to 377 s each on 16 vCPUs (AMD EPYC).", "a reference gas, relaxed in PBEsol in VASP, with its vibrations, 4 runs (2 to 4 atoms): 65 to 195 s each on 16 vCPUs (AMD EPYC, Intel Xeon).", "a reference gas, relaxed in RPBE in VASP, with its vibrations, 4 runs (2 to 4 atoms): 90 to 185 s each on 16 vCPUs (AMD EPYC).", "a reference gas, relaxed in r²SCAN+rVV10 in VASP, with its vibrations, 4 runs (2 to 4 atoms): 446 to 1,448 s each on 16 vCPUs (AMD EPYC).", "single points in r²SCAN and r²SCAN+rVV10 in VASP, with Bader charges by critic2, and r²SCAN's levels on the fine mesh, 6 runs (128 to 129 atoms): 2,767 to 7,955 s each on 32 vCPUs (AMD EPYC).", "a PBEsol single point in VASP, on the coarse mesh, 6 runs (128 to 129 atoms): 709 to 971 s each on 16 vCPUs (AMD EPYC, Intel Xeon).", "a RPBE single point in VASP, on the coarse mesh, 6 runs (128 to 129 atoms): 749 to 1,011 s each on 16 vCPUs (AMD EPYC, Intel Xeon).", "a search for forms and paths with the learned potential PET-OMat-S 1.0, which only proposes structures (129 atoms): 5,683 s on 8 vCPUs (AMD EPYC).", "a search for forms and paths with the learned potential PET-MAD-S 1.6, which only proposes structures (129 atoms): 2,685 s on 8 vCPUs (Intel Xeon).", "the choice of the next runs, with any further paths from the learned potential PET-OMat-S 1.0, 12 runs: 3 to 1,026 s each on 4 vCPUs (AMD EPYC, Intel Xeon).", "a r²SCAN single point in VASP, to screen a proposed structure, 77 runs (129 atoms): 512 to 1,411 s each on 16 vCPUs (AMD EPYC, Intel Xeon).", "a r²SCAN relaxation in VASP, with the guest's force constants, 5 runs (129 atoms): 2,351 to 4,793 s each on 32 vCPUs (AMD EPYC, Intel Xeon).", "a r²SCAN search for a saddle in VASP, with the guest's force constants and a descent to its ends, 8 runs (129 atoms): 2,248 to 9,176 s each on 32 vCPUs (AMD EPYC, Intel Xeon).", "a r²SCAN search for a saddle in VASP, from an elastic band, with the guest's force constants and a descent to its ends (129 atoms): 12,677 s on 32 vCPUs (Intel Xeon).", "PBEsol single points in VASP, with and without spin, 2 runs (129 atoms): 1,563 to 1,659 s each on 16 vCPUs (AMD EPYC, Intel Xeon)."]}